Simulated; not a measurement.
{"series": "Local modes of N_O–Na_Zn in wurtzite ZnO, by charge", "what_changes": "the charge", "about": "These values are gathered from the members' own records, and the series may have further members that aren't given here. A pair of members is compared in the methods that have both. The methods disagree on it if two put it in opposite orders, each by more than any stated margin, and it's otherwise too close to tell if one is within that margin. Signs are counted likewise. A percentage is null where the mean size is within the margin. Agreement between methods doesn't show that they're right.", "quantities": [{"quantity": "the harmonic wavenumber of the highest local vibrational mode of the defect's light atoms and their neighbours, in cm⁻¹", "methods_and_checks": ["Plane-wave PAW DFT in VASP, by finite displacements, in cells of 64 to 224 sites. Each method relaxes the defect itself, on one fixed lattice. A mode counts as local only outside the host's phonon bands, so a defect with none may still vibrate faster than one whose mode lies in a gap between them. Another method's value is for the mode that is highest in r²SCAN, though it may not be that method's own highest. It's r²SCAN's value times their ratio, which may be from a smaller cell or fewer k-points. A small v is a vacancy. For modes of heavier atoms, r²SCAN passed a check against 45 measured lines in semiconductors, with none in an oxide. It found no mode for one. Its harmonic values of the rest were 2.0% off on average and 9% at worst, and its changes between defects in one host were 8% off, with the right sign in 269 of the 270 that were over 3%. HSE06 was about 2% off, and PBEsol and RPBE 3 to 4% too low."], "members": [{"member": "-1", "note": "In r²SCAN it lies 7% above the host's phonon bands. The light atom with the largest share is N (83%), which is nearest to Zn at 1.92 Å and Zn at 1.92 Å.", "r²SCAN": 624.0, "HSE06": 627.0, "PBEsol": 617.0, "RPBE": 629.0}, {"member": "+2", "note": "In r²SCAN it lies 147% above the host's phonon bands. The light atom with the largest share is N (54%), which is nearest to O at 1.26 Å and Zn at 2.04 Å.", "r²SCAN": 1440.0, "HSE06": 1564.0, "PBEsol": 1419.0, "RPBE": 1401.0}, {"member": "+4", "note": "In r²SCAN it lies 133% above the host's phonon bands. The light atom with the largest share is N (56%), which is nearest to O at 1.25 Å and O at 1.27 Å.", "r²SCAN": 1360.0, "HSE06": 1474.0, "PBEsol": 1332.0, "RPBE": 1311.0}], "agreement": {"margin": 10.0, "all methods": {"on_each_member's_sign": {"agree": 3, "disagree": 0}, "on_each_pair's_order": {"agree": 3, "disagree": 0}}, "HSE06 against r²SCAN": {"on_each_member's_sign": {"agree": 3, "disagree": 0}, "on_each_pair's_order": {"agree": 3, "disagree": 0}, "mean_difference": 80.3, "mean_absolute_difference_as_percent_of_the_mean_size": 7.0, "mean_absolute_difference_in_changes_between_members_as_percent_of_their_mean_size": 14.8}, "PBEsol against r²SCAN": {"on_each_member's_sign": {"agree": 3, "disagree": 0}, "on_each_pair's_order": {"agree": 3, "disagree": 0}, "mean_difference": -18.7, "mean_absolute_difference_as_percent_of_the_mean_size": 1.6, "mean_absolute_difference_in_changes_between_members_as_percent_of_their_mean_size": 2.6}, "RPBE against r²SCAN": {"on_each_member's_sign": {"agree": 3, "disagree": 0}, "on_each_pair's_order": {"agree": 3, "disagree": 0}, "mean_difference": -27.7, "mean_absolute_difference_as_percent_of_the_mean_size": 2.7, "mean_absolute_difference_in_changes_between_members_as_percent_of_their_mean_size": 6.6}}}]}